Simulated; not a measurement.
{"material": "amorphous Si₄₉Y₄₂Al₉ oxynitride with 10% N", "family": "silicate, aluminate and oxynitride glasses", "design": {"Al": 9, "Mg": 0, "Sr": 0, "La": 0, "Y": 42, "Sc": 0, "Ta": 0, "Ti": 0, "nitrogen": 10}, "nominal_atomic_percent": {"Si": 18.41, "Y": 15.78, "Al": 3.38, "O": 56.19, "N": 6.24}, "method": "One small cell of this glass, which a learned potential quenched from the melt. r²SCAN in the DFT code relaxed the atoms without spin, in a cell whose volume the potential had set, and HSE06 was run on the result. A gap lies between a cell's highest filled and lowest empty levels at Γ, so tail and defect states count. The formation energy is from the elements' crystals and O₂ and N₂ molecules, with no correction. The quench is many orders of magnitude faster than any real melt's, and the glass has no hydrogen or pores, so a deposited film may be denser or lighter. This composition may crystallise, unmix or lose nitrogen when it is really melted.", "check_against_measurements": "None of these values has been checked against measurements.", "atoms_in_the_cell": {"Al": 2, "N": 5, "O": 45, "Si": 15, "Y": 13}, "shows_crystalline_order": false, "formation_energy_ev_per_atom": -3.134, "r2scan_gap_ev": 3.786, "hse06_gap_ev": 4.691, "relaxation": {"converged": true, "steps": 7, "energy_change_ev": -0.113, "largest_force_left_ev_per_angstrom": 0.036}, "structure_from_the_learned_potential": {"cubic_cell_side_angstrom": 10.236, "positions_angstrom": {"Al": [[7.572, 0.133, 7.016], [9.529, 8.706, 9.529]], "N": [[1.156, 1.918, 8.34], [6.136, 4.29, 6.44], [5.25, 2.664, 1.563], [3.305, 4.315, 2.663], [7.027, 8.569, 2.871]], "O": [[10.005, 4.601, 4.68], [5.077, 8.559, 0.045], [3.617, 1.513, 9.618], [5.023, 10.146, 3.727], [5.075, 2.955, 4.315], [1.206, 9.383, 3.627], [9.911, 0.169, 9.643], [3.093, 6.749, 9.871], [9.166, 10.102, 2.244], [4.3, 6.504, 6.778], [5.858, 5.835, 8.693], [1.375, 5.963, 6.263], [3.288, 1.431, 6.567], [6.041, 0.024, 7.811], [8.758, 1.337, 7.448], [9.349, 3.487, 2.35], [8.371, 8.97, 7.831], [8.014, 6.562, 7.391], [6.925, 0.484, 1.077], [3.364, 6.669, 4.26], [3.028, 9.005, 1.364], [5.49, 5.479, 3.849], [8.962, 2.079, 4.565], [9.949, 4.472, 7.483], [0.996, 0.784, 5.766], [7.347, 9.959, 5.284], [5.556, 8.051, 5.171], [2.338, 3.903, 9.965], [1.615, 3.336, 6.026], [0.398, 8.163, 0.618], [6.308, 3.072, 9.224], [9.329, 6.79, 2.545], [1.361, 1.899, 0.819], [9.039, 2.76, 9.604], [3.166, 1.592, 2.905], [3.953, 4.197, 8.069], [1.541, 6.34, 2.367], [0.053, 7.569, 8.313], [0.203, 5.568, 0.297], [2.925, 8.554, 5.758], [7.516, 4.254, 4.019], [9.644, 8.102, 5.659], [6.946, 4.94, 0.846], [4.5, 6.674, 1.808], [7.991, 8.446, 0.25]], "Si": [[2.175, 2.278, 9.687], [0.266, 6.752, 1.425], [3.808, 7.747, 0.677], [4.077, 7.485, 5.525], [4.02, 5.739, 3.09], [8.994, 3.517, 3.93], [5.045, 5.183, 7.397], [9.729, 1.554, 8.761], [7.788, 9.445, 1.631], [6.04, 4.18, 4.773], [6.258, 9.225, 4.224], [0.572, 4.559, 6.122], [4.216, 2.879, 2.861], [1.713, 1.862, 6.727], [9.155, 7.646, 7.115]], "Y": [[1.053, 10.088, 1.525], [4.982, 1.988, 7.872], [1.545, 5.762, 8.682], [4.793, 4.434, 0.096], [9.553, 0.021, 4.523], [1.101, 7.255, 4.41], [7.474, 2.721, 0.982], [1.209, 4.024, 1.678], [4.721, 0.434, 1.341], [2.964, 0.216, 4.66], [7.858, 4.446, 8.285], [7.249, 6.292, 2.436], [6.397, 8.059, 8.693]]}}, "structure_relaxed_by_dft": {"cubic_cell_side_angstrom": 10.236, "positions_angstrom": {"Al": [[7.568, 0.128, 7.028], [9.546, 8.719, 9.516]], "N": [[1.14, 1.928, 8.324], [6.139, 4.282, 6.448], [5.281, 2.637, 1.607], [3.318, 4.301, 2.612], [7.007, 8.565, 2.852]], "O": [[9.936, 4.631, 4.708], [5.1, 8.542, 0.064], [3.63, 1.603, 9.582], [5.04, 10.166, 3.751], [5.026, 2.959, 4.342], [1.211, 9.389, 3.633], [9.897, 0.186, 9.643], [3.073, 6.79, 9.871], [9.184, 10.082, 2.253], [4.307, 6.474, 6.741], [5.846, 5.836, 8.691], [1.378, 5.935, 6.256], [3.267, 1.479, 6.547], [6.034, 0.011, 7.811], [8.748, 1.337, 7.442], [9.368, 3.493, 2.366], [8.391, 8.981, 7.835], [7.999, 6.581, 7.431], [6.957, 0.479, 1.068], [3.372, 6.679, 4.222], [3.049, 9.007, 1.385], [5.476, 5.465, 3.852], [8.975, 2.072, 4.563], [9.938, 4.502, 7.509], [0.986, 0.745, 5.775], [7.346, 9.963, 5.288], [5.577, 8.039, 5.164], [2.299, 3.924, 9.946], [1.527, 3.306, 5.981], [0.412, 8.176, 0.614], [6.308, 3.07, 9.223], [9.312, 6.805, 2.511], [1.387, 1.892, 0.806], [9.032, 2.767, 9.605], [3.163, 1.581, 2.916], [3.949, 4.207, 8.076], [1.523, 6.36, 2.376], [0.068, 7.566, 8.31], [0.211, 5.587, 0.295], [2.941, 8.527, 5.741], [7.479, 4.193, 3.974], [9.635, 8.072, 5.651], [6.987, 4.958, 0.808], [4.516, 6.66, 1.794], [8.014, 8.445, 0.249]], "Si": [[2.158, 2.297, 9.665], [0.264, 6.766, 1.423], [3.817, 7.754, 0.683], [4.098, 7.467, 5.498], [4.014, 5.73, 3.064], [8.987, 3.51, 3.937], [5.049, 5.176, 7.402], [9.717, 1.569, 8.753], [7.804, 9.438, 1.632], [6.026, 4.162, 4.78], [6.266, 9.221, 4.218], [0.529, 4.561, 6.129], [4.21, 2.861, 2.872], [1.686, 1.858, 6.71], [9.156, 7.65, 7.127]], "Y": [[1.071, 10.078, 1.525], [4.973, 2.001, 7.854], [1.568, 5.759, 8.677], [4.803, 4.375, 0.107], [9.547, 0.007, 4.537], [1.133, 7.279, 4.429], [7.487, 2.719, 1.007], [1.208, 4.03, 1.662], [4.77, 0.424, 1.39], [2.964, 0.221, 4.682], [7.859, 4.488, 8.382], [7.245, 6.268, 2.458], [6.421, 8.06, 8.709]]}}, "run_times": ["a learned potential's quench at 7 K/ps in LAMMPS, 4 melts to a run, 4 runs (399 to 402 atoms): 3,704 to 3,891 s each on 4 vCPUs (AMD EPYC).", "a learned potential's quench of 6 small cells in LAMMPS (80 atoms): 207 s on 4 vCPUs (AMD EPYC).", "r²SCAN relaxation, 6 runs (77 to 80 atoms): 37 to 94 s each on 16 vCPUs (Intel Xeon).", "r²SCAN single point, 6 runs (77 to 80 atoms): 8 to 13 s each on 16 vCPUs (Intel Xeon).", "HSE06 single point, 6 runs (77 to 80 atoms): 20 to 43 s each on 16 vCPUs (Intel Xeon)."]}